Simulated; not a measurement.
{"series": "Diffusion of F along the Σ13 (510)[001] symmetric tilt boundary of metals", "what_changes": "the host", "about": "These values are gathered from the members' own records, and the series may have further members that aren't given here. A pair of members is compared in the methods that have both. The methods disagree on it if two put it in opposite orders, each by more than any stated margin, and it's otherwise too close to tell if one is within that margin. Signs are counted likewise. A percentage is null where the mean size is within the margin. Agreement between methods doesn't show that they're right.", "quantities": [{"quantity": "activation energy in the easiest direction, in eV", "methods_and_checks": ["r²SCAN forms and saddles in the DFT code, from a learned potential's search, with the other methods as single points on those structures, scaled to their own lattices. They're at 0 K, with one defect in a small periodic cell. Each activation energy counts from the lowest state in its own cell, so a boundary that binds the mover can have a higher one than the crystal and still carry more. H, B, C, N and O were made to travel only as interstitials. This sort missed its lab check, of activation energies in metals. Differences between guests in one metal were off by 0.41 eV, or 148% of their measured size. Differences between metals' self-diffusion were off by 0.50 eV, or 54% of their measured size. Most guests' measurements are of the triple product, which includes segregation, and were compared with the route's top over the guest in the perfect crystal. The median of three of our higher-energy boundaries stood for a polycrystal. Each was taken in its easiest direction, though a real polycrystal needs the harder ones too."], "members": [{"member": "Mo (bcc)", "r²SCAN": 0.51, "PBEsol": 0.48, "RPBE": 0.54}, {"member": "W (bcc)", "r²SCAN": 0.72, "PBEsol": 0.63, "RPBE": 0.68}], "agreement": {"margin": 0.05, "all methods": {"on_each_member's_sign": {"agree": 2, "disagree": 0}, "on_each_pair's_order": {"agree": 1, "disagree": 0}}, "PBEsol against r²SCAN": {"on_each_member's_sign": {"agree": 2, "disagree": 0}, "on_each_pair's_order": {"agree": 1, "disagree": 0}, "mean_difference": -0.06, "mean_absolute_difference_as_percent_of_the_mean_size": 9.8, "mean_absolute_difference_in_changes_between_members_as_percent_of_their_mean_size": 28.6}, "RPBE against r²SCAN": {"on_each_member's_sign": {"agree": 2, "disagree": 0}, "on_each_pair's_order": {"agree": 1, "disagree": 0}, "mean_difference": -0.005, "mean_absolute_difference_as_percent_of_the_mean_size": 5.7, "mean_absolute_difference_in_changes_between_members_as_percent_of_their_mean_size": 33.3}}}, {"quantity": "segregation energy of the lowest state, in eV (negative where it's bound)", "methods_and_checks": ["r²SCAN forms and saddles in the DFT code, from a learned potential's search, with the other methods as single points on those structures, scaled to their own lattices. They're at 0 K, with one defect in a small periodic cell. Each activation energy counts from the lowest state in its own cell, so a boundary that binds the mover can have a higher one than the crystal and still carry more. H, B, C, N and O were made to travel only as interstitials. This sort missed its lab check, of activation energies in metals. Differences between guests in one metal were off by 0.41 eV, or 148% of their measured size. Differences between metals' self-diffusion were off by 0.50 eV, or 54% of their measured size. Most guests' measurements are of the triple product, which includes segregation, and were compared with the route's top over the guest in the perfect crystal. The median of three of our higher-energy boundaries stood for a polycrystal. Each was taken in its easiest direction, though a real polycrystal needs the harder ones too."], "members": [{"member": "Mo (bcc)", "r²SCAN": -2.95, "PBEsol": -2.82, "RPBE": -2.71}, {"member": "W (bcc)", "r²SCAN": -3.71, "PBEsol": -3.45, "RPBE": -3.36}], "agreement": {"margin": 0.05, "all methods": {"on_each_member's_sign": {"agree": 2, "disagree": 0}, "on_each_pair's_order": {"agree": 1, "disagree": 0}}, "PBEsol against r²SCAN": {"on_each_member's_sign": {"agree": 2, "disagree": 0}, "on_each_pair's_order": {"agree": 1, "disagree": 0}, "mean_difference": 0.195, "mean_absolute_difference_as_percent_of_the_mean_size": 5.9, "mean_absolute_difference_in_changes_between_members_as_percent_of_their_mean_size": 17.1}, "RPBE against r²SCAN": {"on_each_member's_sign": {"agree": 2, "disagree": 0}, "on_each_pair's_order": {"agree": 1, "disagree": 0}, "mean_difference": 0.295, "mean_absolute_difference_as_percent_of_the_mean_size": 8.9, "mean_absolute_difference_in_changes_between_members_as_percent_of_their_mean_size": 14.5}}}, {"quantity": "activation energy in the easiest direction less the perfect crystal's, in eV", "methods_and_checks": ["r²SCAN forms and saddles in the DFT code, from a learned potential's search, with the other methods as single points on those structures, scaled to their own lattices. They're at 0 K, with one defect in a small periodic cell. Each activation energy counts from the lowest state in its own cell, so a boundary that binds the mover can have a higher one than the crystal and still carry more. H, B, C, N and O were made to travel only as interstitials. This sort missed its lab check, of activation energies in metals. Differences between guests in one metal were off by 0.41 eV, or 148% of their measured size. Differences between metals' self-diffusion were off by 0.50 eV, or 54% of their measured size. Most guests' measurements are of the triple product, which includes segregation, and were compared with the route's top over the guest in the perfect crystal. The median of three of our higher-energy boundaries stood for a polycrystal. Each was taken in its easiest direction, though a real polycrystal needs the harder ones too."], "members": [{"member": "Mo (bcc)", "r²SCAN": -0.06, "PBEsol": -0.17, "RPBE": -0.17}, {"member": "W (bcc)", "r²SCAN": -0.24, "PBEsol": -0.41, "RPBE": -0.46}], "agreement": {"margin": 0.05, "all methods": {"on_each_member's_sign": {"agree": 2, "disagree": 0}, "on_each_pair's_order": {"agree": 1, "disagree": 0}}, "PBEsol against r²SCAN": {"on_each_member's_sign": {"agree": 2, "disagree": 0}, "on_each_pair's_order": {"agree": 1, "disagree": 0}, "mean_difference": -0.14, "mean_absolute_difference_as_percent_of_the_mean_size": 93.3, "mean_absolute_difference_in_changes_between_members_as_percent_of_their_mean_size": 33.3}, "RPBE against r²SCAN": {"on_each_member's_sign": {"agree": 2, "disagree": 0}, "on_each_pair's_order": {"agree": 1, "disagree": 0}, "mean_difference": -0.165, "mean_absolute_difference_as_percent_of_the_mean_size": 110.0, "mean_absolute_difference_in_changes_between_members_as_percent_of_their_mean_size": 61.1}}}, {"quantity": "activation energy of that mover's dilute flux in the easiest direction less the perfect crystal's, in eV (with the segregation energy counted)", "methods_and_checks": ["r²SCAN forms and saddles in the DFT code, from a learned potential's search, with the other methods as single points on those structures, scaled to their own lattices. They're at 0 K, with one defect in a small periodic cell. Each activation energy counts from the lowest state in its own cell, so a boundary that binds the mover can have a higher one than the crystal and still carry more. H, B, C, N and O were made to travel only as interstitials. This sort missed its lab check, of activation energies in metals. Differences between guests in one metal were off by 0.41 eV, or 148% of their measured size. Differences between metals' self-diffusion were off by 0.50 eV, or 54% of their measured size. Most guests' measurements are of the triple product, which includes segregation, and were compared with the route's top over the guest in the perfect crystal. The median of three of our higher-energy boundaries stood for a polycrystal. Each was taken in its easiest direction, though a real polycrystal needs the harder ones too."], "members": [{"member": "Mo (bcc)", "r²SCAN": -3.01, "PBEsol": -2.98, "RPBE": -2.88}, {"member": "W (bcc)", "r²SCAN": -3.94, "PBEsol": -3.87, "RPBE": -3.82}], "agreement": {"margin": 0.05, "all methods": {"on_each_member's_sign": {"agree": 2, "disagree": 0}, "on_each_pair's_order": {"agree": 1, "disagree": 0}}, "PBEsol against r²SCAN": {"on_each_member's_sign": {"agree": 2, "disagree": 0}, "on_each_pair's_order": {"agree": 1, "disagree": 0}, "mean_difference": 0.05, "mean_absolute_difference_as_percent_of_the_mean_size": 1.4, "mean_absolute_difference_in_changes_between_members_as_percent_of_their_mean_size": 4.3}, "RPBE against r²SCAN": {"on_each_member's_sign": {"agree": 2, "disagree": 0}, "on_each_pair's_order": {"agree": 1, "disagree": 0}, "mean_difference": 0.125, "mean_absolute_difference_as_percent_of_the_mean_size": 3.6, "mean_absolute_difference_in_changes_between_members_as_percent_of_their_mean_size": 1.1}}}]}